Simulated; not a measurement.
{"property": "migration barrier, by several methods", "host": "Ge", "host_structure": "diamond-cubic", "defect": "interstitial Ta", "charge": 1, "unpaired_electrons": 2, "definition": "The highest point of the lowest path that was found on which the guest can travel without end in at least one direction, counted from the defect's lowest form (a form is a relaxed local minimum), at a fixed charge and spin. As for diffusion in equilibrium, the path needn't pass through that form, though a guest that starts there has to get out of it first. The guest may take a host atom's site while that atom stays beside it (within 3.3 Å for the lowest form, unless the path has a lower one, and about 4.7 Å on the way, or 0.3 Å more in the larger cell). It leaves out the energy to form the defect, and any trapping at others. That path is r²SCAN's, for travel in all three dimensions. A rough first look in r²SCAN tried the charges +2, +1 and 0. This one was taken as the lowest of those over part of the gap. It needn't be the stable one at a given Fermi level.", "in_every_method": "The structures are r²SCAN's, in fixed supercells on the host's r²SCAN lattice, and the other methods' values are at those. A method shares the doubts of those that it builds on. There is no zero-point, thermal or spin–orbit term, and the two functionals have no added dispersion term. The number of unpaired electrons is held. A charged cell has a uniform background, and no correction, which would nearly cancel in a barrier.", "check_against_measurements": "The measured barriers were of guests and vacancies, mostly in silicon, all under 2.1 eV, and none of a halogen. RPA+ and CCSD(T) came no nearer than r²SCAN. The search can miss a lower form or path, which no later method would mend, and a measured barrier can include trapping or be along a harder direction.", "methods": [{"method": "r²SCAN", "program": "dft", "how": "Plane-wave PAW DFT, on the host's r²SCAN lattice, with the supercell fixed and all atoms free. Forms were relaxed from many starts and joined by climbing-image elastic bands, in r²SCAN at 420 eV, in 64 sites with 2×2×2 k-points. The search then went on from its low forms and hops in 216 sites with one mean-value k-point. In all it took 98 relaxations and 68 bands in r²SCAN. r²SCAN's barrier is from single points on the deciding structures, at 520 eV with 2×2×2 k-points. Those runs were made earlier, and aren't among the times below.", "known_error": "It missed 20 measured barriers in covalent semiconductors by 0.11 eV on average (at worst 0.75 too low).", "barrier_eV": 1.11}, {"method": "HSE06", "program": "dft", "how": "r²SCAN's value, plus the change from r²SCAN to HSE06 in self-consistent single points, in 64 sites at 520 eV with 2×2×2 k-points.", "known_error": "It missed 20 measured barriers in covalent semiconductors by 0.14 eV on average (at worst 0.76 too low).", "barrier_eV": 1.13}, {"method": "RPA+ on r²SCAN's orbitals", "program": "dft", "how": "r²SCAN's value, plus the change from r²SCAN to exact exchange with random-phase correlation and a local short-range correction, evaluated once on r²SCAN's orbitals. That is for the whole cell of 64 sites at 500 eV, without the cores' correlation, at the one k-point (½, ½, 0).", "known_error": "It missed 19 measured barriers in covalent semiconductors by 0.11 eV on average (at worst 0.78 too low). Another k-point moved its change by up to 0.24 eV in a test with a small gap, and by 0.03 or less in four others.", "doubts": ["Some of these results are doubtful; see the notes after them."], "barrier_eV": 1.28, "each_run_with_its_scf": ["53.2 minutes on 60 vCPUs, with 34 GiB", "52.0 minutes on 60 vCPUs, with 34 GiB"], "notes_on_the_results": {"doubts": ["r²SCAN's gap at that k-point is only 0.34 eV in one structure, and the RPA is unsure at small gaps."]}}, {"method": "RPA+ on HSE06's orbitals", "program": "dft", "how": "HSE06's value, plus the change from HSE06 to exact exchange with random-phase correlation and a local short-range correction, evaluated once on HSE06's orbitals. That is for the whole cell of 64 sites at 500 eV, without the cores' correlation, at the one k-point (½, ½, 0).", "known_error": "It missed 20 measured barriers in covalent semiconductors by 0.11 eV on average (at worst 0.77 too low). Other k-points moved its change by up to 0.05 eV in five hops in Si and Ge.", "doubts": ["Some of these results are doubtful; see the notes after them."], "barrier_eV": 1.23, "each_run_with_its_scf": ["64.1 minutes on 60 vCPUs, with 49 GiB", "48.9 minutes on 60 vCPUs, with 49 GiB"], "notes_on_the_results": {"doubts": ["The program warned of gap_may_close, as given below."]}}, {"method": "CCSD(T) embedded in RPA+", "program": "dft", "how": "The value in RPA+ on HSE06's orbitals, plus the change when coupled cluster with singles, doubles and perturbative triples replaces it for a region around the defect, in the same cell and at the same k-point. It keeps about 8 to 11 virtual natural orbitals for each occupied one, with an MP2 correction for more. The rest of the crystal stays in RPA+.", "known_error": "It missed 20 measured barriers in covalent semiconductors by 0.11 eV on average (at worst 0.73 too low). A larger region or more virtual orbitals moved it by up to 0.03 eV in five simple closed-shell hops.", "why_null": "It wasn't run, since a region of whole shells, with all the nearest neighbours of the atoms that change, would have over about 33 occupied orbitals, the limit that was set for these machines' memory.", "barrier_eV": null}], "warnings_in_those_runs": {"gap_may_close": "In an SCF for embedding: The band gap may be spurious or overestimated because this calculation uses exact exchange with too few k-points."}, "structures": {"about": "r²SCAN's places in the smaller cell, in Å, of the atoms near the change, at the minimum and then at the saddle, where like atoms are paired by nearness. The saddle needn't lie beside the minimum, so the arrows needn't show a single hop, and an atom's periodic image may be nearer to the guest than the place that is shown.", "unit_cell_ang": [[5.675, 0.0, 0.0], [0.0, 5.675, 0.0], [0.0, 0.0, 5.675]], "supercell_ang": [[0.0, -11.35, 0.0], [-11.35, 0.0, 0.0], [0.0, 0.0, -11.35]], "atoms": ["Ta 0.00 0.00 0.00 → -0.71 0.71 -0.71", "Ge -1.48 -1.48 -1.48 → -1.42 -1.62 -1.42", "Ge 0.00 2.91 0.00 → 0.00 3.04 0.01", "Ge 1.48 -1.48 1.48 → 1.39 -1.39 1.39", "Ge 1.48 1.48 -1.48 → 1.65 1.41 -1.48", "Ge -1.48 1.48 1.49 → -1.49 1.41 1.65", "Ge -2.91 0.00 0.00 → -3.06 0.01 0.07", "Ge 0.00 0.00 -2.91 → 0.07 0.00 -3.06", "Ge 0.00 -2.91 0.00 → 0.03 -2.92 0.03", "Ge 2.91 0.00 0.00 → 2.91 -0.04 0.01", "Ge 0.00 0.00 2.91 → 0.01 -0.04 2.91"]}, "run_times": ["r²SCAN single point, in the DFT code, 2 runs (65 atoms): 60 to 66 s each on 16 vCPUs (AMD EPYC).", "HSE06 single point, in the DFT code, 2 runs (65 atoms): 590 to 605 s each on 16 vCPUs (AMD EPYC).", "RPA+ single point on r²SCAN's orbitals, in the DFT code, 2 runs (65 atoms): 3,122 to 3,193 s each on 60 vCPUs (Intel Xeon).", "RPA+ single point on HSE06's orbitals, in the DFT code, 2 runs (65 atoms): 2,936 to 3,849 s each on 60 vCPUs (AMD EPYC, Intel Xeon)."]}